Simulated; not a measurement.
{"title": "Electromigration through the bulk of RhSi: activation energies and diffusion coefficients", "crystal": {"formula": "RhSi", "structure": "B20", "space group": "P2_13 (198)", "r²SCAN conventional cell's edges in Å, and its angles": [4.683, 4.683, 4.683, 90.0, 90.0, 90.0]}, "method": "Plane-wave PAW DFT in our DFT code, in a periodic cell of 128 sites, at the perfect crystal's lattice at 0 K, with no spin–orbit coupling or zero-point energy. The learned potential PET-MAD proposed the starting structures, and gives none of the values. Structures and vibrations are r²SCAN's, without spin, with 0.25 eV of Gaussian smearing and k-points about 0.24 Å⁻¹ apart. Energies are single points on an interpolated mesh that is three times as fine, extrapolated from 0.15 eV of smearing to none, each with a search for lower electronic and magnetic states at 0.34 Å⁻¹. PBEsol and RPBE take those structures, scaled to their own volumes of the crystal. The smooth cutoff's middle is 450 eV in r²SCAN and 360 eV in the others. Each energy is corrected to zero pressure, by r²SCAN's stress and bulk modulus. Saddles are from climbing-image elastic bands, and each carrier counts only the lowest routes that were found.", "lab_check": "This method missed its lab check. The main method differed from the measured values of 12 energies of vacancies' formation and migration by 12% on average; 5 elements' activation energies of self-diffusion by 3% on average; 5 elements' diffusion coefficients at high temperatures by a factor of 6.9 on average (all too low); 7 tracers' activation energies in compounds by 27% on average (5 too high); and 4 tracers' diffusion coefficients in compounds by a factor of 110 on average (all too low). Those are in Al, Co, Cu, Mo, MoSi2, Ni2Si, Ni3Al, NiAl, TiAl and W, and we found no firm value for Ru, Rh or Ir. Only the compounds' tracers were outside our limits. Compounds were taken as exactly stoichiometric, though a slight excess of one element can move their energies by more than these misses.", "our_tests": "In r²SCAN, in five or six crystals of high symmetry, cells of over twice the size moved 24 single defects' formation energies by 2% on average (0.13 eV at most), and 10 vacancies' barriers by 2% (0.08 eV). One of those cells' 9 searches for an interstitial missed its lowest form, by 0.2 eV. Denser k-points moved such energies by under 1% on average, and prefactors by up to threefold. A second search, on another potential, repeated 20 of 20 defects' barriers, and VASP's single points differed on 13 by under 1% on average (0.04 eV at most). A search can still miss a lower form or route. ", "about": "A current moves atoms by biasing their diffusion, and this gives that diffusion through the bulk, from the listed carriers alone. Their walks' count of parallel paths can be threefold off. A narrow line's surfaces and boundaries are usually faster. An activation energy is the slope of an Arrhenius plot at 300 °C, and includes the carrier's formation. An element's D is its drift speed under a unit force on its atoms, times kT. It counts only net transport. Cycles that swap like atoms add nothing to it, so a tracer can diffuse many times faster, with a lower activation energy. The faster element's drift first changes the composition, while a void needs whole formula units to leave, whose D is that with the composition kept. The divacancy has one vacancy of each element, and an antisite's vacancy is on the sites that the antisite has joined. Defects are dilute and in equilibrium, which a real film may be far from at 400 °C or less. All methods take their entropies from r²SCAN's classical harmonic vibrations, with any under 1.0 THz raised to that, and with an even thermal expansion to first order. Electrons' and spins' entropies are left out. A compound's formation energies are effective ones: the slope of the Arrhenius plot of a defect's number at 300 °C, at a fixed composition, which is about zero for the defect that holds an excess. An excess of either element is held in solution, though a real crystal may shed it as another phase. The temperatures stand for a working chip, an accelerated test and the hottest step in making its wiring, at zero pressure. The current's force isn't calculated here.", "carriers that rest as other defects, in r²SCAN": {"Si interstitial": "Si on Rh's site and Rh interstitial"}, "by composition": {"stoichiometric": {"in any direction": {"each carrier's activation energy at its limiting saddle, eV": {"Rh vacancy": {"r²SCAN": 3.95, "PBEsol": 4.18, "RPBE": 3.57}, "Si vacancy": {"r²SCAN": 1.83, "PBEsol": 2.13, "RPBE": 1.7}, "Rh antisite with a vacancy": {"r²SCAN": 3.92, "PBEsol": 4.1, "RPBE": 3.61}, "Si antisite with a vacancy": {"r²SCAN": 7.74, "PBEsol": 7.99, "RPBE": 6.92}, "divacancy": {"r²SCAN": 3.42, "PBEsol": 3.75, "RPBE": 3.06}, "Rh interstitial": {"r²SCAN": 5.29, "PBEsol": 5.38, "RPBE": 4.81}, "Si interstitial": {"r²SCAN": 5.63, "PBEsol": 5.8, "RPBE": 5.12}}, "Rh": {"set mainly, in r²SCAN at 300 °C, by the": "divacancy", "activation energy, eV": {"r²SCAN": 3.41, "PBEsol": 3.75, "RPBE": 3.06, "spread": "0.69 eV, or 20% of their mean size"}, "r²SCAN prefactor, cm²/s": 1.0, "r²SCAN activation volume, in atoms' volumes": 1.52, "log10 of D, in cm²/s": {"100 °C": {"r²SCAN": -46.1, "PBEsol": -50.6, "RPBE": -41.3, "spread": 9.3}, "300 °C": {"r²SCAN": -30.0, "PBEsol": -32.9, "RPBE": -26.9, "spread": 6.0}, "400 °C": {"r²SCAN": -25.5, "PBEsol": -28.0, "RPBE": -22.9, "spread": 5.1}}}, "Si": {"set mainly, in r²SCAN at 300 °C, by the": "Si vacancy", "activation energy, eV": {"r²SCAN": 1.83, "PBEsol": 2.13, "RPBE": 1.7, "spread": "0.43 eV, or 23% of their mean size"}, "r²SCAN prefactor, cm²/s": 0.1, "r²SCAN activation volume, in atoms' volumes": 1.08, "log10 of D, in cm²/s": {"100 °C": {"r²SCAN": -25.6, "PBEsol": -29.6, "RPBE": -23.8, "spread": 5.8}, "300 °C": {"r²SCAN": -16.9, "PBEsol": -19.6, "RPBE": -15.8, "spread": 3.8}, "400 °C": {"r²SCAN": -14.6, "PBEsol": -16.8, "RPBE": -13.6, "spread": 3.2}}}, "whole formula units": {"set mainly, in r²SCAN at 300 °C, by the": "divacancy", "activation energy, eV": {"r²SCAN": 3.41, "PBEsol": 3.75, "RPBE": 3.06, "spread": "0.69 eV, or 20% of their mean size"}, "r²SCAN prefactor, cm²/s": 2.0, "r²SCAN activation volume, in atoms' volumes": 1.52, "log10 of D, in cm²/s": {"100 °C": {"r²SCAN": -45.8, "PBEsol": -50.3, "RPBE": -41.0, "spread": 9.3}, "300 °C": {"r²SCAN": -29.7, "PBEsol": -32.6, "RPBE": -26.6, "spread": 6.0}, "400 °C": {"r²SCAN": -25.2, "PBEsol": -27.7, "RPBE": -22.6, "spread": 5.1}}}}}, "0.2 at.% more Rh": {"in any direction": {"each carrier's activation energy at its limiting saddle, eV": {"Rh vacancy": {"r²SCAN": 5.01, "PBEsol": 5.17, "RPBE": 4.57}, "Si vacancy": {"r²SCAN": 0.77, "PBEsol": 1.14, "RPBE": 0.7}, "Rh antisite with a vacancy": {"r²SCAN": 0.75, "PBEsol": 1.13, "RPBE": 0.62}, "Si antisite with a vacancy": {"r²SCAN": 10.91, "PBEsol": 10.96, "RPBE": 9.92}, "divacancy": {"r²SCAN": 3.42, "PBEsol": 3.75, "RPBE": 3.06}, "Rh interstitial": {"r²SCAN": 4.23, "PBEsol": 4.39, "RPBE": 3.81}, "Si interstitial": {"r²SCAN": 6.69, "PBEsol": 6.79, "RPBE": 6.12}}, "Rh": {"set mainly, in r²SCAN at 300 °C, by the": "Rh antisite with a vacancy", "activation energy, eV": {"r²SCAN": 0.7, "PBEsol": 1.07, "RPBE": 0.56, "spread": "0.51 eV, or 65% of their mean size"}, "r²SCAN prefactor, cm²/s": 3e-09, "r²SCAN activation volume, in atoms' volumes": -0.29, "log10 of D, in cm²/s": {"100 °C": {"r²SCAN": -18.6, "PBEsol": -21.4, "RPBE": -17.6, "spread": 3.8}, "300 °C": {"r²SCAN": -14.8, "PBEsol": -16.2, "RPBE": -14.6, "spread": 1.6}, "400 °C": {"r²SCAN": -13.9, "PBEsol": -14.8, "RPBE": -13.9, "spread": 0.9}}}, "Si": {"set mainly, in r²SCAN at 300 °C, by the": "Si vacancy", "activation energy, eV": {"r²SCAN": 0.77, "PBEsol": 1.14, "RPBE": 0.7, "spread": "0.44 eV, or 51% of their mean size"}, "r²SCAN prefactor, cm²/s": 0.0003, "r²SCAN activation volume, in atoms' volumes": 0.62, "log10 of D, in cm²/s": {"100 °C": {"r²SCAN": -14.0, "PBEsol": -18.3, "RPBE": -13.3, "spread": 5.0}, "300 °C": {"r²SCAN": -10.2, "PBEsol": -12.9, "RPBE": -9.9, "spread": 3.0}, "400 °C": {"r²SCAN": -9.2, "PBEsol": -11.4, "RPBE": -9.0, "spread": 2.4}}}, "whole formula units": {"set mainly, in r²SCAN at 300 °C, by the": "Rh antisite with a vacancy", "activation energy, eV": {"r²SCAN": 0.7, "PBEsol": 1.07, "RPBE": 0.56, "spread": "0.51 eV, or 65% of their mean size"}, "r²SCAN prefactor, cm²/s": 5e-09, "r²SCAN activation volume, in atoms' volumes": -0.29, "log10 of D, in cm²/s": {"100 °C": {"r²SCAN": -18.3, "PBEsol": -21.1, "RPBE": -17.3, "spread": 3.8}, "300 °C": {"r²SCAN": -14.5, "PBEsol": -15.9, "RPBE": -14.3, "spread": 1.6}, "400 °C": {"r²SCAN": -13.6, "PBEsol": -14.5, "RPBE": -13.6, "spread": 0.9}}}}}, "0.2 at.% more Si": {"in any direction": {"each carrier's activation energy at its limiting saddle, eV": {"Rh vacancy": {"r²SCAN": 2.81, "PBEsol": 2.87, "RPBE": 2.55}, "Si vacancy": {"r²SCAN": 2.96, "PBEsol": 3.44, "RPBE": 2.71}, "Rh antisite with a vacancy": {"r²SCAN": 7.34, "PBEsol": 8.05, "RPBE": 6.67}, "Si antisite with a vacancy": {"r²SCAN": 4.33, "PBEsol": 4.04, "RPBE": 3.86}, "divacancy": {"r²SCAN": 3.42, "PBEsol": 3.75, "RPBE": 3.06}, "Rh interstitial": {"r²SCAN": 6.42, "PBEsol": 6.69, "RPBE": 5.83}, "Si interstitial": {"r²SCAN": 4.49, "PBEsol": 4.48, "RPBE": 4.1}}, "Rh": {"set mainly, in r²SCAN at 300 °C, by the": "Rh vacancy", "activation energy, eV": {"r²SCAN": 2.81, "PBEsol": 2.87, "RPBE": 2.55, "spread": "0.32 eV, or 12% of their mean size"}, "r²SCAN prefactor, cm²/s": 0.005, "r²SCAN activation volume, in atoms' volumes": 0.42, "log10 of D, in cm²/s": {"100 °C": {"r²SCAN": -40.3, "PBEsol": -41.0, "RPBE": -36.7, "spread": 4.3}, "300 °C": {"r²SCAN": -27.0, "PBEsol": -27.5, "RPBE": -24.7, "spread": 2.8}, "400 °C": {"r²SCAN": -23.3, "PBEsol": -23.7, "RPBE": -21.3, "spread": 2.4}}}, "Si": {"set mainly, in r²SCAN at 300 °C, by the": "Si vacancy", "activation energy, eV": {"r²SCAN": 2.96, "PBEsol": 3.44, "RPBE": 2.71, "spread": "0.73 eV, or 24% of their mean size"}, "r²SCAN prefactor, cm²/s": 100.0, "r²SCAN activation volume, in atoms' volumes": 1.87, "log10 of D, in cm²/s": {"100 °C": {"r²SCAN": -37.9, "PBEsol": -44.3, "RPBE": -34.5, "spread": 9.8}, "300 °C": {"r²SCAN": -23.9, "PBEsol": -28.1, "RPBE": -21.7, "spread": 6.4}, "400 °C": {"r²SCAN": -20.0, "PBEsol": -23.6, "RPBE": -18.2, "spread": 5.4}}}, "whole formula units": {"set mainly, in r²SCAN at 300 °C, by the": "Rh vacancy", "activation energy, eV": {"r²SCAN": 2.81, "PBEsol": 3.33, "RPBE": 2.55, "spread": "0.78 eV, or 27% of their mean size"}, "r²SCAN prefactor, cm²/s": 0.01, "r²SCAN activation volume, in atoms' volumes": 0.43, "log10 of D, in cm²/s": {"100 °C": {"r²SCAN": -40.0, "PBEsol": -44.0, "RPBE": -36.4, "spread": 7.6}, "300 °C": {"r²SCAN": -26.7, "PBEsol": -27.9, "RPBE": -24.4, "spread": 3.5}, "400 °C": {"r²SCAN": -23.0, "PBEsol": -23.7, "RPBE": -21.0, "spread": 2.7}}}}}}, "for reference, copper, calculated alike": {"set mainly, in r²SCAN at 300 °C, by the": "Cu vacancy", "activation energy, eV": {"r²SCAN": 1.96, "PBEsol": 2.07, "RPBE": 1.68, "spread": "0.39 eV, or 20% of their mean size"}, "r²SCAN prefactor, cm²/s": 0.05, "r²SCAN activation volume, in atoms' volumes": 0.83, "log10 of D, in cm²/s": {"100 °C": {"r²SCAN": -27.8, "PBEsol": -29.3, "RPBE": -24.1, "spread": 5.2}, "300 °C": {"r²SCAN": -18.6, "PBEsol": -19.5, "RPBE": -16.1, "spread": 3.4}, "400 °C": {"r²SCAN": -16.0, "PBEsol": -16.8, "RPBE": -13.9, "spread": 2.9}}}, "doubts": ["Some of these results are doubtful; see the notes after them."], "notes_on_the_results": {"doubts": ["For the Si antisite with a vacancy: The potential's search left paths untried or unsettled that might be lower.", "For the divacancy: The potential's search left paths untried or unsettled that might be lower."]}}